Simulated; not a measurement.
{"material": "Fm-3m NdS(100) on Pnma SrCaSn(001)", "family": "metals on semiconductors and insulators", "design": {"substrate": "SrCaSn", "film": "NdS", "fit": 1}, "method": "One abrupt interface between two stoichiometric slabs in vacuum, at 0 K, with the film strained to the substrate. Indices are on the axes of each space group's standard setting. Each crystal was relaxed beforehand in r²SCAN+rVV10 in VASP. The learned potential PET-MAD ranked its faces and endings, and with D3 chose the arrangement, and but for magnetic metals and some other magnets set the film's thinning and inner displacements and each slab's far face, which DFT holds as they are. r²SCAN+rVV10 in our DFT code (PAW, 480 eV, dipole correction) relaxed up to 6 Å on each side of the interface, and the same atoms of each slab alone, for up to three pairs of endings. The values are those of the pair with the highest work of separation less the cost of its two cuts, which is the potential's less what the bare slabs gain in DFT. Band edges are those of the unstrained bulk crystals in HSE06, plus any spin–orbit shift from r²SCAN in VASP, lined up by the atoms' potentials in each slab's middle, and followed to the interface along any field there.", "check_against_measurements": {"summary": "The barriers were compared with published measurements on 249 pairs, whatever face was measured and with a pair's two barriers related by its measured gap, and were 0.45 eV off for electrons and 0.53 for holes (root mean square), with the largest misses on wide gaps. Their differences between two substrates under one metal beat predicting none, though for electrons only narrowly without the gaps of over 5 eV, but those between two metals on one substrate didn't: they were 0.44 eV off against 0.38, though 70% of those measured at 0.2 eV or more had the right sign. The works were compared with those of 62 pairs, mostly from liquid drops on ceramics or glass and then raised by 28% (the median by which the solid metals' calculated surface energies exceed their liquids' measured surface tensions), and were 0.76 J/m² too high on average, most of all on nitrides, SiC and diamond, and their differences were worse than predicting none (1.04 against 0.54 J/m²). The dipole is unchecked. Where two metals' barriers were calculated to differ by 0.65 eV or more, the measured difference was typically a third of that, so a ranking of metals is the calculation's, and may not hold in real contacts. The 25 electron barriers that were calculated at 0.6 eV or less, with 1.5 eV or more for holes, were 0.5 eV too low on average. About a fifth of the library was added after this comparison: most of its magnets, ordered alloys and semimetals, every crystal of over 24 atoms, and those with Pr, Nd or a noble gas. Eleven electron barriers with those metals, seven of them Cr's, were then 0.77 eV off, or 0.43 without Cr on BN, which was 2.2 eV too low. Three more were stopped unfinished.", "properties": {"electron barrier": {"bar": "missed, with an error in a change of substrate of 0.63 eV, against a bar of 0.40 and 1.31 for predicting no change", "least_change_taken_as_resolved": "0.65 eV"}, "hole barrier": {"bar": "missed, with an error in a change of substrate of 0.80 eV, against a bar of 0.40 and 1.71 for predicting no change", "least_change_taken_as_resolved": "0.8 eV"}}, "failed": {"a barrier's change between two metals on one substrate": "an error of 0.44 eV, against a bar of 0.40 and 0.38 for predicting no change", "work of separation": "an error in a change of 1.04 J/m², against a bar of 0.45 and 0.54 for predicting no change"}}, "warnings": ["The 4f electrons of Nd are held in the core, as for a trivalent atom, by pslibrary's PAW files with an added f projector that was set by agreement with VASP.", "Nothing tests how far the two crystals would react in time, or whether this interface could be grown. Other faces, endings or oxygen contents can give very different values."], "caution": "Some of these results are doubtful; see the notes after them.", "substrate": {"formula": "SrCaSn", "space_group": "Pnma", "lattice_lengths_A": [8.417, 5.141, 9.607], "face": "(001)", "cells_in_the_ending": 1, "outer_planes_before_relaxing": "Sr, Sn at 0.7 Å, Ca at 1.1 Å, Ca at 2.4 Å", "on_the_relaxed_bare_face": "each element's outermost atom lies at a depth of 0.0 Å for Sr, 0.7 Å for Sn and 0.9 Å for Ca", "hse06_gap_eV": 0.62, "r2scan_rvv10_gap_without_spin_orbit_coupling_eV": 0.57, "spin_orbit_coupling_included": true, "bare_ionisation_energy_eV": 2.74, "bare_electron_affinity_eV": 2.12}, "film": {"formula": "NdS", "space_group": "Fm-3m", "lattice_lengths_A": [5.735, 5.735, 5.735], "face": "(100)", "cells_in_the_ending": 1, "outer_planes_before_relaxing": "NdS, NdS at 2.9 Å", "on_the_relaxed_bare_face": "each element's outermost atom lies at a depth of 0.0 Å for S and 0.3 Å for Nd", "note": "The lattice lengths are the unstrained crystal's, and the bare levels the strained film's.", "bare_work_function_eV": 2.4}, "fit": "8 cells of NdS(100) on 3 of SrCaSn(001), with [011] along [100], in 129.8 Å² and 170 atoms; the film is strained by +3.8% and −4.9% in the plane and +0.2% along its normal", "values": {"electron_barrier_eV": 0.43, "hole_barrier_eV": 0.19, "work_of_separation_J_per_m2": 0.81, "shortest_distance_across_A": 2.91, "interface_dipole_eV": -0.15}, "standard_errors": {}, "definitions": {"electron_barrier_eV": "The substrate's conduction edge less the Fermi level.", "hole_barrier_eV": "The Fermi level less the substrate's valence edge.", "work_of_separation_J_per_m2": "The energy to part the interface into two relaxed slabs, with the film still strained.", "shortest_distance_across_A": "The shortest distance between an atom of the substrate and one of the film.", "interface_dipole_eV": "How far joining raises the film's levels against the substrate's, from where a common vacuum level puts them."}, "search": ["the learned potential PET-MAD, with D3's dispersion, relaxed 32 placings, and has a work of separation of 0.83 J/m² for this one", "SrCaSn ends, before relaxing and in one cell of its face, in Sr, Sn at 0.7 Å, Ca at 1.1 Å, Ca at 2.4 Å", "NdS ends, before relaxing and in one cell of its face, in NdS, NdS at 2.9 Å", "the potential has no spin, and was given La in place of Nd"], "other_endings": [], "bonding": "shortest distance across 2.91 Å (S–Sr, the film's atom first); contacts within 1.17 times their covalent radii and 0.7 Å of both atoms' shortest: S–Sr 2.3 per nm² at 2.91–2.99 Å, S–Ca 0.8 per nm² at 3.07 Å, Nd–Sn 3.1 per nm² at 3.30–3.63 Å, Nd–Sr 1.5 per nm² at 3.61 Å, Nd–Ca 1.5 per nm² at 3.86 Å", "structure": {"cell_A": [[0.0, 8.417, 0.0], [-15.423, 0.0, 0.0], [0.0, 0.0, 50.4]], "symbols": "Sr Sn Ca Ca Sn Sr Sr Sn Ca Ca Sn Sr Sr Sn Ca Ca Sn Sr Sr Sn Ca Ca Sn Sr Sr Sn Ca Ca Sn Sr Sr Sn Ca Ca Sn Sr Sr Sn Ca Ca Sn Sr Sr Sn Ca Ca Sn Sr Sr Sn Ca Ca Sn Sr Sr Sn Ca Ca Sn Sr Sr Sn Ca Ca Sn Sr Sr Sn Ca Ca Sn Sr Sr Sn Ca Ca Sn Sr Sr Sn Ca Ca Sn Sr Sr Sn Ca Ca Sn Sr Nd S Nd S Nd S Nd S Nd S Nd S Nd S Nd S Nd S Nd S Nd S Nd S Nd S Nd S Nd S Nd S Nd S Nd S Nd S Nd S Nd S Nd S Nd S Nd S Nd S Nd S Nd S Nd S Nd S Nd S Nd S Nd S Nd S Nd S Nd S Nd S Nd S Nd S Nd S Nd S", "substrate_atoms": 90, "positions_from_the_learned_potential_A": [[-6.43, 3.98, 6.7], [-9.0, 2.07, 7.43], [-9.0, 7.35, 7.53], [-6.43, 1.18, 8.99], [-6.43, 6.39, 9.26], [-9.0, 4.06, 10.08], [-9.0, 8.27, 11.33], [-6.43, 2.22, 12.06], [-6.43, 5.46, 12.43], [-9.0, 2.95, 13.79], [-9.0, 6.2, 14.17], [-6.43, 0.18, 14.87], [-6.43, 4.39, 16.17], [-9.0, 1.99, 16.87], [-9.0, 7.16, 17.24], [-6.43, 1.25, 18.6], [-6.43, 6.43, 18.97], [-9.0, 4.03, 19.67], [-9.0, 8.24, 20.97], [-6.43, 2.22, 21.67], [-6.43, 5.46, 22.04], [-9.0, 2.95, 23.4], [-9.0, 6.2, 23.77], [-6.43, 0.2, 24.49], [-6.43, 4.35, 25.81], [-8.97, 2.0, 26.49], [-8.91, 7.27, 26.83], [-6.43, 1.1, 28.57], [-6.43, 6.34, 28.55], [-9.22, 4.3, 28.9], [-1.28, 3.98, 6.7], [-3.85, 2.07, 7.43], [-3.86, 7.35, 7.53], [-1.29, 1.18, 8.99], [-1.29, 6.39, 9.26], [-3.86, 4.06, 10.08], [-3.85, 8.27, 11.33], [-1.29, 2.22, 12.06], [-1.29, 5.46, 12.43], [-3.86, 2.95, 13.79], [-3.86, 6.2, 14.17], [-1.29, 0.18, 14.87], [-1.29, 4.39, 16.17], [-3.86, 1.99, 16.87], [-3.86, 7.16, 17.24], [-1.29, 1.25, 18.6], [-1.29, 6.43, 18.97], [-3.86, 4.03, 19.67], [-3.86, 8.24, 20.97], [-1.29, 2.22, 21.67], [-1.29, 5.46, 22.04], [-3.86, 2.95, 23.4], [-3.86, 6.2, 23.77], [-1.3, 0.16, 24.54], [-1.28, 4.36, 25.67], [-3.89, 1.99, 26.5], [-3.95, 7.26, 26.83], [-1.39, 1.12, 28.42], [-1.29, 6.44, 28.25], [-3.64, 4.3, 28.89], [-11.57, 3.98, 6.7], [-14.14, 2.07, 7.43], [-14.14, 7.35, 7.53], [-11.57, 1.18, 8.99], [-11.57, 6.39, 9.26], [-14.14, 4.06, 10.08], [-14.14, 8.27, 11.33], [-11.57, 2.22, 12.06], [-11.57, 5.46, 12.43], [-14.14, 2.95, 13.79], [-14.14, 6.2, 14.17], [-11.57, 0.18, 14.87], [-11.57, 4.39, 16.17], [-14.14, 1.99, 16.87], [-14.14, 7.16, 17.24], [-11.57, 1.25, 18.6], [-11.57, 6.43, 18.97], [-14.14, 4.03, 19.67], [-14.14, 8.24, 20.97], [-11.57, 2.22, 21.67], [-11.57, 5.46, 22.04], [-14.14, 2.95, 23.4], [-14.14, 6.2, 23.77], [-11.55, 0.15, 24.54], [-11.58, 4.36, 25.67], [-14.14, 2.02, 26.47], [-14.14, 7.35, 26.81], [-11.48, 1.13, 28.4], [-11.57, 6.44, 28.25], [-14.15, 4.33, 28.82], [-4.51, 6.89, 43.44], [-2.58, 0.57, 43.7], [-2.58, 0.57, 40.61], [-4.51, 6.89, 40.6], [-4.51, 6.88, 37.66], [-2.58, 0.57, 37.66], [-2.58, 0.56, 34.68], [-0.65, 6.88, 34.59], [-4.56, 6.91, 31.52], [-2.57, 0.58, 31.59], [-0.65, 6.89, 43.44], [-14.14, 0.57, 43.7], [-14.15, 0.57, 40.61], [-0.65, 6.89, 40.6], [-0.65, 6.88, 37.66], [-14.15, 0.57, 37.66], [-14.15, 0.56, 34.69], [-12.22, 6.88, 34.59], [-0.69, 6.86, 31.47], [-14.15, 0.55, 31.63], [-12.22, 6.89, 43.44], [-10.29, 0.57, 43.7], [-10.29, 0.57, 40.61], [-12.22, 6.89, 40.6], [-12.22, 6.88, 37.66], [-10.29, 0.57, 37.66], [-10.29, 0.56, 34.69], [-8.36, 6.88, 34.59], [-12.18, 6.86, 31.46], [-10.29, 0.57, 31.61], [-8.36, 6.89, 43.44], [-6.43, 0.57, 43.7], [-6.44, 0.57, 40.61], [-8.36, 6.89, 40.6], [-8.36, 6.88, 37.66], [-6.44, 0.57, 37.66], [-6.43, 0.57, 34.69], [-4.51, 6.88, 34.58], [-8.31, 6.9, 31.53], [-6.44, 0.61, 31.6], [-4.51, 2.68, 43.44], [-2.58, 4.78, 43.7], [-2.58, 4.78, 40.61], [-4.51, 2.68, 40.6], [-4.51, 2.67, 37.66], [-2.58, 4.78, 37.66], [-2.58, 4.78, 34.7], [-0.65, 2.67, 34.77], [-4.52, 2.63, 32.0], [-2.64, 4.76, 31.73], [-0.65, 2.68, 43.44], [-14.14, 4.78, 43.7], [-14.15, 4.78, 40.61], [-0.65, 2.68, 40.6], [-0.65, 2.67, 37.66], [-14.15, 4.78, 37.66], [-14.15, 4.78, 34.7], [-12.22, 2.67, 34.77], [-0.66, 2.66, 31.93], [-14.14, 4.78, 31.73], [-12.22, 2.68, 43.44], [-10.29, 4.78, 43.7], [-10.29, 4.78, 40.61], [-12.22, 2.68, 40.6], [-12.22, 2.67, 37.66], [-10.29, 4.78, 37.66], [-10.29, 4.78, 34.71], [-8.37, 2.67, 34.8], [-12.21, 2.66, 31.93], [-10.23, 4.76, 31.74], [-8.36, 2.68, 43.44], [-6.43, 4.78, 43.7], [-6.44, 4.78, 40.61], [-8.36, 2.68, 40.6], [-8.36, 2.67, 37.66], [-6.44, 4.78, 37.66], [-6.44, 4.78, 34.74], [-4.51, 2.67, 34.8], [-8.35, 2.63, 32.01], [-6.43, 4.73, 31.82]], "relaxed_positions_A": [[-6.43, 3.98, 6.7], [-9.0, 2.07, 7.43], [-9.0, 7.35, 7.53], [-6.43, 1.18, 8.99], [-6.43, 6.39, 9.26], [-9.0, 4.06, 10.08], [-9.0, 8.27, 11.33], [-6.43, 2.22, 12.06], [-6.43, 5.46, 12.43], [-9.0, 2.95, 13.79], [-9.0, 6.2, 14.17], [-6.43, 0.18, 14.87], [-6.43, 4.39, 16.17], [-9.0, 1.99, 16.87], [-9.0, 7.16, 17.24], [-6.43, 1.25, 18.6], [-6.43, 6.43, 18.97], [-9.0, 4.03, 19.67], [-9.0, 8.24, 20.97], [-6.43, 2.22, 21.67], [-6.43, 5.46, 22.04], [-9.0, 2.95, 23.4], [-9.0, 6.2, 23.77], [-6.43, 0.19, 24.5], [-6.43, 4.36, 25.79], [-8.97, 2.0, 26.54], [-8.93, 7.27, 26.85], [-6.43, 1.09, 28.51], [-6.43, 6.37, 28.55], [-9.18, 4.34, 28.93], [-1.28, 3.98, 6.7], [-3.85, 2.07, 7.43], [-3.86, 7.35, 7.53], [-1.29, 1.18, 8.99], [-1.29, 6.39, 9.26], [-3.86, 4.06, 10.08], [-3.85, 8.27, 11.33], [-1.29, 2.22, 12.06], [-1.29, 5.46, 12.43], [-3.86, 2.95, 13.79], [-3.86, 6.2, 14.17], [-1.29, 0.18, 14.87], [-1.29, 4.39, 16.17], [-3.86, 1.99, 16.87], [-3.86, 7.16, 17.24], [-1.29, 1.25, 18.6], [-1.29, 6.43, 18.97], [-3.86, 4.03, 19.67], [-3.86, 8.24, 20.97], [-1.29, 2.22, 21.67], [-1.29, 5.46, 22.04], [-3.86, 2.95, 23.4], [-3.86, 6.2, 23.77], [-1.29, 0.16, 24.53], [-1.27, 4.37, 25.68], [-3.89, 2.0, 26.53], [-3.92, 7.27, 26.85], [-1.37, 1.11, 28.43], [-1.26, 6.42, 28.32], [-3.67, 4.34, 28.93], [-11.57, 3.98, 6.7], [-14.14, 2.07, 7.43], [-14.14, 7.35, 7.53], [-11.57, 1.18, 8.99], [-11.57, 6.39, 9.26], [-14.14, 4.06, 10.08], [-14.14, 8.27, 11.33], [-11.57, 2.22, 12.06], [-11.57, 5.46, 12.43], [-14.14, 2.95, 13.79], [-14.14, 6.2, 14.17], [-11.57, 0.18, 14.87], [-11.57, 4.39, 16.17], [-14.14, 1.99, 16.87], [-14.14, 7.16, 17.24], [-11.57, 1.25, 18.6], [-11.57, 6.43, 18.97], [-14.14, 4.03, 19.67], [-14.14, 8.24, 20.97], [-11.57, 2.22, 21.67], [-11.57, 5.46, 22.04], [-14.14, 2.95, 23.4], [-14.14, 6.2, 23.77], [-11.56, 0.16, 24.53], [-11.58, 4.37, 25.68], [-14.14, 2.0, 26.47], [-14.14, 7.33, 26.81], [-11.48, 1.11, 28.43], [-11.59, 6.42, 28.32], [-14.14, 4.32, 28.81], [-4.51, 6.87, 43.21], [-2.58, 0.56, 43.47], [-2.58, 0.56, 40.38], [-4.51, 6.87, 40.37], [-4.51, 6.87, 37.43], [-2.58, 0.55, 37.43], [-2.57, 0.55, 34.54], [-0.66, 6.86, 34.51], [-4.58, 6.89, 31.62], [-2.58, 0.56, 31.55], [-0.65, 6.87, 43.21], [-14.14, 0.56, 43.47], [-14.15, 0.56, 40.38], [-0.65, 6.87, 40.37], [-0.65, 6.87, 37.43], [-14.15, 0.55, 37.43], [-14.15, 0.55, 34.54], [-12.22, 6.86, 34.51], [-0.71, 6.85, 31.55], [-14.15, 0.54, 31.58], [-12.22, 6.87, 43.21], [-10.29, 0.56, 43.47], [-10.29, 0.56, 40.38], [-12.22, 6.87, 40.37], [-12.22, 6.87, 37.43], [-10.29, 0.55, 37.43], [-10.3, 0.55, 34.54], [-8.36, 6.86, 34.53], [-12.16, 6.85, 31.55], [-10.29, 0.56, 31.55], [-8.36, 6.87, 43.21], [-6.43, 0.56, 43.47], [-6.44, 0.56, 40.38], [-8.36, 6.87, 40.37], [-8.36, 6.87, 37.43], [-6.44, 0.55, 37.43], [-6.44, 0.56, 34.54], [-4.51, 6.86, 34.53], [-8.29, 6.9, 31.63], [-6.43, 0.61, 31.54], [-4.51, 2.66, 43.21], [-2.58, 4.77, 43.47], [-2.58, 4.77, 40.38], [-4.51, 2.66, 40.37], [-4.51, 2.66, 37.43], [-2.58, 4.76, 37.43], [-2.58, 4.75, 34.58], [-0.65, 2.65, 34.63], [-4.5, 2.58, 31.97], [-2.65, 4.73, 31.71], [-0.65, 2.66, 43.21], [-14.14, 4.77, 43.47], [-14.15, 4.77, 40.38], [-0.65, 2.66, 40.37], [-0.65, 2.66, 37.43], [-14.15, 4.76, 37.43], [-14.15, 4.75, 34.58], [-12.22, 2.65, 34.63], [-0.67, 2.64, 31.9], [-14.15, 4.75, 31.68], [-12.22, 2.66, 43.21], [-10.29, 4.77, 43.47], [-10.29, 4.77, 40.38], [-12.22, 2.66, 40.37], [-12.22, 2.66, 37.43], [-10.29, 4.76, 37.43], [-10.29, 4.75, 34.58], [-8.37, 2.65, 34.67], [-12.2, 2.64, 31.9], [-10.22, 4.73, 31.71], [-8.36, 2.66, 43.21], [-6.43, 4.77, 43.47], [-6.44, 4.77, 40.38], [-8.36, 2.66, 40.37], [-8.36, 2.66, 37.43], [-6.44, 4.76, 37.43], [-6.44, 4.74, 34.59], [-4.5, 2.65, 34.67], [-8.37, 2.57, 31.97], [-6.44, 4.67, 31.74]], "largest_force_eV_per_A": 0.047}, "notes_on_the_results": {"known_limit": "Against measurements of liquid metals on crystals with a gap, this method's works of separation did worse than predicting no change. They are those of ideal, clean faces, and can be many times the measured ones, above all on diamond, SiC and nitrides. "}, "run_times": ["structure search with the learned potential PET-MAD and D3 (170 atoms): 144 s on 16 vCPUs (AMD EPYC).", "r²SCAN+rVV10 potentials and edges of a bulk crystal in our DFT code (12 atoms): 11 s on 16 vCPUs (AMD EPYC).", "HSE06 band edges of a bulk crystal in our DFT code (12 atoms): 14 s on 16 vCPUs (AMD EPYC).", "r²SCAN+rVV10 relaxation of a slab in our DFT code, 3 runs (80 to 170 atoms): 79 to 1,401 s each on 16 vCPUs (AMD EPYC, Intel Xeon).", "r²SCAN+rVV10 single point of a slab in our DFT code (170 atoms): 203 s on 60 vCPUs (AMD EPYC).", "r²SCAN+rVV10 single point of a slab in our DFT code, 2 runs (80 to 90 atoms): 32 to 118 s each on 16 vCPUs (Intel Xeon)."]}